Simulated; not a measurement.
{"series": "Thermal ALD from Ti(C6H6)2 and SiH4 and then H2", "what_changes": "the film or its face", "about": "These values are gathered from the members' own records, and the series may have further members that aren't given here. A pair of members is compared in the methods that have both. The methods disagree on it if two put it in opposite orders, each by more than any stated margin, and it's otherwise too close to tell if one is within that margin. Signs are counted likewise. A percentage is null where the mean size is within the margin. Agreement between methods doesn't show that they're right.", "quantities": [{"quantity": "the lowest temperature at which the precursor by itself goes on depositing its metal, or a carbide, nitride, oxide or phosphide of it, in K", "methods_and_checks": ["Our own mean-field simulations of thermal ALD on one face of the film, every 25 °C from 50 to 650 °C, with rate constants from plane-wave DFT: rev-vdW-DF2's structures and vibrations, and each functional's single points. Doses are 10 Pa of the precursor for 2 s and 100 Pa of each co-reactant for 10 s. optB88-vdW is close kin to rev-vdW-DF2, and RPBE has no dispersion, which can give a molecule a false barrier to landing. The model has only the film's own surface and buries free carbon only where a quantity says so, so it can miss the decomposition that ends a real window. It assumes that by-products never return, so that an uphill cycle can run, that a dose of Si or B limits itself, and that just one layer of a compound film can react in a cycle, and mixes freely. It also assumes that H and a co-reactant's own species don't crowd the precursor's, though in DFT's layers they do. Many windows rest on that, so a note gives rev-vdW-DF2's value with shared crowding where it differs. Each cycle has its own list of steps, whose choice can change a carbon-bearing precursor's growth hundreds of times, and decide whether there is any. A full layer can jam, since a step's products need their whole size in it, which can give a false lack of growth. Growth can be very sensitive to those sizes: making one residue 7% smaller cut one cycle's a hundredfold, and giving fragments that differ only in H their own sizes, in place of one, moved some onsets by over 200 K, in several functionals alike. Growth counts as the film's where it's near its composition, the precursor doesn't go on depositing with its residues, and no one foreign solid stays favoured, with over one atom a nm² of its foreign elements on the face, through all the doses (in unlimited growth, the precursor's) of the last cycle, or of most of the last ones where they swing. One usually is after some dose, so a real film may be impure. Growth doesn't count as self-limited where a longer dose of the precursor, or of a co-reactant with Al or Zn, was found to raise the deposit steeply, to several layers. All four functionals put every checked deposition from a halide, a carbonyl or RuO4 too far uphill, by about half of its enthalpy's mean size, so a lack of growth, or etching, may be false even where they agree. This model missed our pass mark against published processes (70% of each outcome right, and temperatures within 50 K, better than guessing their median and 75% in order). So did an earlier version, whose cases guided its changes. It ran at its own doses, on flat faces, and is fitted to no case, but wasn't built blind to any. Growth counted, self-limited or not, at any temperature that the paper tried, unless one foreign solid stayed favoured. The figures are rev-vdW-DF2's. Its new cases are too few for a pass. Of 6 processes that grew the metal, it grew it in 3, but all of those are just old cases with one more dose. In 6 that grew an oxide or a nitride, it grew no metal, but nothing else either. For 7 precursors, its temperatures of decomposition were a mean 219 K from the published ones (42% of the absolute temperature; +162 K with its sign), or 120 K (23%; +40 K) if their carbon can become graphite, against 85 K for guessing their median. Many of the published ones are only upper bounds, and one is disputed. On the old cases, which are no test of the changes, it grew the metal in 19 of the 24 that did (RPBE in 4, and rev-vdW-DF2 in 2 if every adsorbate crowds every other), and wrongly in 3 of the 11 that didn't. It was off by 78 K (16%; +58 K) in 18 lowest reported temperatures of growth, against 47 K for guessing, and by 267 K (50%; +255 K) in 8 of decomposition, or 126 K (24%; +37 K) with graphite, against 86 K. Temperatures outside 50 to 650 °C count as those ends, and without graphite 9 of the 15 precursors didn't decompose below 650 °C. Most of the processes that grew the metal burn the ligands of Ru, Rh or Ir, and none confirms the model's growth from a chloride, or of a silicide or an aluminide. The model also missed our pass mark on published processes for Co, Cu, Ni, Pt, W and four nitrides, with no silicide or aluminide among them. They were listed beforehand, but the model was then changed after runs on closely related cycles, and a few weren't calculated. In rev-vdW-DF2 it grew the metal in 13 of 15 that did (7 if every adsorbate crowds every other, and 4 in RPBE), though two of those were only a Cu precursor's own decomposition. The count stayed at 13 until more of nitrogen's steps were added, which made it 14, but that came after these results had been seen, so the gain is no test. It grew the metal in just 2 of 12 more that had been set aside as poorer tests. It grew a conducting nitride in 2 of 10 that did, and only from 450 °C. Of 28 that gave an oxide, another nitride or nothing, it wrongly grew the conductor in 11 (4 with that crowding), and nothing in 14. With O₂ or O₃ as the only co-reactant, all 12 processes of Co, Cu, Ni and W really gave oxides, but it gave the metal in 7. It was off by a mean 122 K (23% of the absolute temperature; +89 K with its sign) in 11 lowest reported temperatures of growth, most of all on the nitrides, against 79 K for guessing their median. In 11 temperatures of decomposition, many only bounds and none on Cu or Ni, it was off by 264 K (51%; +264 K), or 135 K (26%; +84 K) with graphite, against 66 K. Those figures count as 650 °C the 2 that didn't grow below that, and the 7 that didn't decompose (1 with graphite)."], "members": [{"member": "C49-TiSi₂(021)", "note": "No temperature can be given in r²SCAN+rVV10 and RPBE. With shared crowding, 823 K. Any metal from the precursor by itself grows at this compound face's rates, though it would soon cover the face, so such growth may be false. The precursor's carbon has no sink in the model's main runs, so any that stays shuts the face, and limits the growth by assumption. A lack of deposition by the precursor alone, or a window's upper end, is therefore no sign that it's stable. In the other limit, if its carbon can also become graphite with no barrier, which may be too easy, the precursor alone first goes on depositing at 400 °C in rev-vdW-DF2. Only bare C atoms and chains become graphite, so any other fragments can jam the face, and delay that by over 100 K.", "rev-vdW-DF2": 898.0, "optB88-vdW": 798.0}, {"member": "C54-TiSi₂(111)", "note": "No temperature can be given in rev-vdW-DF2, r²SCAN+rVV10, optB88-vdW and RPBE. The precursor's carbon has no sink in the model's main runs, so any that stays shuts the face, and limits the growth by assumption. A lack of deposition by the precursor alone, or a window's upper end, is therefore no sign that it's stable. In the other limit, if its carbon can also become graphite with no barrier, which may be too easy, the precursor alone first goes on depositing at 425 °C in rev-vdW-DF2. Only bare C atoms and chains become graphite, so any other fragments can jam the face, and delay that by over 100 K. Near or below the simulated amounts of C*, DFT's layers rebuild the face or react, so their saturation is unsure, and a real face may go on reacting."}, {"member": "C54-TiSi₂(131)", "note": "No temperature can be given in rev-vdW-DF2, r²SCAN+rVV10, optB88-vdW and RPBE. The precursor's carbon has no sink in the model's main runs, so any that stays shuts the face, and limits the growth by assumption. A lack of deposition by the precursor alone, or a window's upper end, is therefore no sign that it's stable. In the other limit, if its carbon can also become graphite with no barrier, which may be too easy, the precursor alone first goes on depositing at 325 °C in rev-vdW-DF2. Only bare C atoms and chains become graphite, so any other fragments can jam the face, and delay that by over 100 K."}, {"member": "TiSi(210)", "note": "No temperature can be given in rev-vdW-DF2, r²SCAN+rVV10, optB88-vdW and RPBE. The precursor's carbon has no sink in the model's main runs, so any that stays shuts the face, and limits the growth by assumption. A lack of deposition by the precursor alone, or a window's upper end, is therefore no sign that it's stable. In the other limit, if its carbon can also become graphite with no barrier, which may be too easy, the precursor alone first goes on depositing at 425 °C in rev-vdW-DF2. Only bare C atoms and chains become graphite, so any other fragments can jam the face, and delay that by over 100 K."}, {"member": "Ti₅Si₃(0001)", "note": "No temperature can be given in rev-vdW-DF2, r²SCAN+rVV10 and optB88-vdW. With shared crowding, 523 K. Any metal from the precursor by itself grows at this compound face's rates, though it would soon cover the face, so such growth may be false. The precursor's carbon has no sink in the model's main runs, so any that stays shuts the face, and limits the growth by assumption. A lack of deposition by the precursor alone, or a window's upper end, is therefore no sign that it's stable. In the other limit, if its carbon can also become graphite with no barrier, which may be too easy, the precursor alone still stops up to 650 °C in rev-vdW-DF2. Other residues, or fragments that don't reach bare C, can still shut the face, so that is no sign of stability either.", "RPBE": 398.0}]}, {"quantity": "the lowest temperature at which one dose of the precursor by itself leaves a C atom a nm² in broken ligands, in K", "methods_and_checks": ["Our own mean-field simulations of thermal ALD on one face of the film, every 25 °C from 50 to 650 °C, with rate constants from plane-wave DFT: rev-vdW-DF2's structures and vibrations, and each functional's single points. Doses are 10 Pa of the precursor for 2 s and 100 Pa of each co-reactant for 10 s. optB88-vdW is close kin to rev-vdW-DF2, and RPBE has no dispersion, which can give a molecule a false barrier to landing. The model has only the film's own surface and buries free carbon only where a quantity says so, so it can miss the decomposition that ends a real window. It assumes that by-products never return, so that an uphill cycle can run, that a dose of Si or B limits itself, and that just one layer of a compound film can react in a cycle, and mixes freely. It also assumes that H and a co-reactant's own species don't crowd the precursor's, though in DFT's layers they do. Many windows rest on that, so a note gives rev-vdW-DF2's value with shared crowding where it differs. Each cycle has its own list of steps, whose choice can change a carbon-bearing precursor's growth hundreds of times, and decide whether there is any. A full layer can jam, since a step's products need their whole size in it, which can give a false lack of growth. Growth can be very sensitive to those sizes: making one residue 7% smaller cut one cycle's a hundredfold, and giving fragments that differ only in H their own sizes, in place of one, moved some onsets by over 200 K, in several functionals alike. Growth counts as the film's where it's near its composition, the precursor doesn't go on depositing with its residues, and no one foreign solid stays favoured, with over one atom a nm² of its foreign elements on the face, through all the doses (in unlimited growth, the precursor's) of the last cycle, or of most of the last ones where they swing. One usually is after some dose, so a real film may be impure. Growth doesn't count as self-limited where a longer dose of the precursor, or of a co-reactant with Al or Zn, was found to raise the deposit steeply, to several layers. All four functionals put every checked deposition from a halide, a carbonyl or RuO4 too far uphill, by about half of its enthalpy's mean size, so a lack of growth, or etching, may be false even where they agree. This model missed our pass mark against published processes (70% of each outcome right, and temperatures within 50 K, better than guessing their median and 75% in order). So did an earlier version, whose cases guided its changes. It ran at its own doses, on flat faces, and is fitted to no case, but wasn't built blind to any. Growth counted, self-limited or not, at any temperature that the paper tried, unless one foreign solid stayed favoured. The figures are rev-vdW-DF2's. Its new cases are too few for a pass. Of 6 processes that grew the metal, it grew it in 3, but all of those are just old cases with one more dose. In 6 that grew an oxide or a nitride, it grew no metal, but nothing else either. For 7 precursors, its temperatures of decomposition were a mean 219 K from the published ones (42% of the absolute temperature; +162 K with its sign), or 120 K (23%; +40 K) if their carbon can become graphite, against 85 K for guessing their median. Many of the published ones are only upper bounds, and one is disputed. On the old cases, which are no test of the changes, it grew the metal in 19 of the 24 that did (RPBE in 4, and rev-vdW-DF2 in 2 if every adsorbate crowds every other), and wrongly in 3 of the 11 that didn't. It was off by 78 K (16%; +58 K) in 18 lowest reported temperatures of growth, against 47 K for guessing, and by 267 K (50%; +255 K) in 8 of decomposition, or 126 K (24%; +37 K) with graphite, against 86 K. Temperatures outside 50 to 650 °C count as those ends, and without graphite 9 of the 15 precursors didn't decompose below 650 °C. Most of the processes that grew the metal burn the ligands of Ru, Rh or Ir, and none confirms the model's growth from a chloride, or of a silicide or an aluminide. The model also missed our pass mark on published processes for Co, Cu, Ni, Pt, W and four nitrides, with no silicide or aluminide among them. They were listed beforehand, but the model was then changed after runs on closely related cycles, and a few weren't calculated. In rev-vdW-DF2 it grew the metal in 13 of 15 that did (7 if every adsorbate crowds every other, and 4 in RPBE), though two of those were only a Cu precursor's own decomposition. The count stayed at 13 until more of nitrogen's steps were added, which made it 14, but that came after these results had been seen, so the gain is no test. It grew the metal in just 2 of 12 more that had been set aside as poorer tests. It grew a conducting nitride in 2 of 10 that did, and only from 450 °C. Of 28 that gave an oxide, another nitride or nothing, it wrongly grew the conductor in 11 (4 with that crowding), and nothing in 14. With O₂ or O₃ as the only co-reactant, all 12 processes of Co, Cu, Ni and W really gave oxides, but it gave the metal in 7. It was off by a mean 122 K (23% of the absolute temperature; +89 K with its sign) in 11 lowest reported temperatures of growth, most of all on the nitrides, against 79 K for guessing their median. In 11 temperatures of decomposition, many only bounds and none on Cu or Ni, it was off by 264 K (51%; +264 K), or 135 K (26%; +84 K) with graphite, against 66 K. Those figures count as 650 °C the 2 that didn't grow below that, and the 7 that didn't decompose (1 with graphite)."], "members": [{"member": "C49-TiSi₂(021)", "note": "None up to 923 K in RPBE. With shared crowding, 648 K. Any metal from the precursor by itself grows at this compound face's rates, though it would soon cover the face, so such growth may be false. The precursor's carbon has no sink in the model's main runs, so any that stays shuts the face, and limits the growth by assumption. A lack of deposition by the precursor alone, or a window's upper end, is therefore no sign that it's stable. In the other limit, if its carbon can also become graphite with no barrier, which may be too easy, the precursor alone first goes on depositing at 400 °C in rev-vdW-DF2. Only bare C atoms and chains become graphite, so any other fragments can jam the face, and delay that by over 100 K.", "rev-vdW-DF2": 623.0, "r²SCAN+rVV10": 673.0, "optB88-vdW": 673.0}, {"member": "C54-TiSi₂(111)", "note": "None up to 923 K in RPBE. Perhaps lower in rev-vdW-DF2, r²SCAN+rVV10 and optB88-vdW. The precursor's carbon has no sink in the model's main runs, so any that stays shuts the face, and limits the growth by assumption. A lack of deposition by the precursor alone, or a window's upper end, is therefore no sign that it's stable. In the other limit, if its carbon can also become graphite with no barrier, which may be too easy, the precursor alone first goes on depositing at 425 °C in rev-vdW-DF2. Only bare C atoms and chains become graphite, so any other fragments can jam the face, and delay that by over 100 K. Near or below the simulated amounts of C*, DFT's layers rebuild the face or react, so their saturation is unsure, and a real face may go on reacting.", "rev-vdW-DF2": 323.0, "r²SCAN+rVV10": 323.0, "optB88-vdW": 323.0}, {"member": "C54-TiSi₂(131)", "note": "None up to 923 K in RPBE. Perhaps lower in rev-vdW-DF2, r²SCAN+rVV10 and optB88-vdW. The precursor's carbon has no sink in the model's main runs, so any that stays shuts the face, and limits the growth by assumption. A lack of deposition by the precursor alone, or a window's upper end, is therefore no sign that it's stable. In the other limit, if its carbon can also become graphite with no barrier, which may be too easy, the precursor alone first goes on depositing at 325 °C in rev-vdW-DF2. Only bare C atoms and chains become graphite, so any other fragments can jam the face, and delay that by over 100 K.", "rev-vdW-DF2": 323.0, "r²SCAN+rVV10": 323.0, "optB88-vdW": 323.0}, {"member": "TiSi(210)", "note": "None up to 923 K in RPBE. Perhaps lower in rev-vdW-DF2, r²SCAN+rVV10 and optB88-vdW. The precursor's carbon has no sink in the model's main runs, so any that stays shuts the face, and limits the growth by assumption. A lack of deposition by the precursor alone, or a window's upper end, is therefore no sign that it's stable. In the other limit, if its carbon can also become graphite with no barrier, which may be too easy, the precursor alone first goes on depositing at 425 °C in rev-vdW-DF2. Only bare C atoms and chains become graphite, so any other fragments can jam the face, and delay that by over 100 K.", "rev-vdW-DF2": 323.0, "r²SCAN+rVV10": 323.0, "optB88-vdW": 323.0}, {"member": "Ti₅Si₃(0001)", "note": "Perhaps lower in rev-vdW-DF2, r²SCAN+rVV10, optB88-vdW and RPBE. Any metal from the precursor by itself grows at this compound face's rates, though it would soon cover the face, so such growth may be false. The precursor's carbon has no sink in the model's main runs, so any that stays shuts the face, and limits the growth by assumption. A lack of deposition by the precursor alone, or a window's upper end, is therefore no sign that it's stable. In the other limit, if its carbon can also become graphite with no barrier, which may be too easy, the precursor alone still stops up to 650 °C in rev-vdW-DF2. Other residues, or fragments that don't reach bare C, can still shut the face, so that is no sign of stability either.", "rev-vdW-DF2": 323.0, "r²SCAN+rVV10": 323.0, "optB88-vdW": 323.0, "RPBE": 323.0}], "agreement": {"margin": 25.0, "all methods but RPBE": {"on_each_member's_sign": {"agree": 5, "disagree": 0}, "on_each_pair's_order": {"agree": 4, "disagree": 0, "too_close_to_tell": 6}}, "all methods": {"on_each_member's_sign": {"agree": 5, "disagree": 0}, "on_each_pair's_order": {"agree": 4, "disagree": 0, "too_close_to_tell": 6}}, "r²SCAN+rVV10 against rev-vdW-DF2": {"on_each_member's_sign": {"agree": 5, "disagree": 0}, "on_each_pair's_order": {"agree": 4, "disagree": 0, "too_close_to_tell": 6}, "mean_difference": 10.0, "mean_absolute_difference_as_percent_of_the_mean_size": 2.6, "mean_absolute_difference_in_changes_between_members_as_percent_of_their_mean_size": 16.7}, "optB88-vdW against rev-vdW-DF2": {"on_each_member's_sign": {"agree": 5, "disagree": 0}, "on_each_pair's_order": {"agree": 4, "disagree": 0, "too_close_to_tell": 6}, "mean_difference": 10.0, "mean_absolute_difference_as_percent_of_the_mean_size": 2.6, "mean_absolute_difference_in_changes_between_members_as_percent_of_their_mean_size": 16.7}}}, {"quantity": "the lowest temperature at which the precursor by itself goes on depositing if its carbon can also become graphite with no barrier, in K", "methods_and_checks": ["Our own mean-field simulations of thermal ALD on one face of the film, every 25 °C from 50 to 650 °C, with rate constants from plane-wave DFT: rev-vdW-DF2's structures and vibrations, and each functional's single points. Doses are 10 Pa of the precursor for 2 s and 100 Pa of each co-reactant for 10 s. optB88-vdW is close kin to rev-vdW-DF2, and RPBE has no dispersion, which can give a molecule a false barrier to landing. The model has only the film's own surface and buries free carbon only where a quantity says so, so it can miss the decomposition that ends a real window. It assumes that by-products never return, so that an uphill cycle can run, that a dose of Si or B limits itself, and that just one layer of a compound film can react in a cycle, and mixes freely. It also assumes that H and a co-reactant's own species don't crowd the precursor's, though in DFT's layers they do. Many windows rest on that, so a note gives rev-vdW-DF2's value with shared crowding where it differs. Each cycle has its own list of steps, whose choice can change a carbon-bearing precursor's growth hundreds of times, and decide whether there is any. A full layer can jam, since a step's products need their whole size in it, which can give a false lack of growth. Growth can be very sensitive to those sizes: making one residue 7% smaller cut one cycle's a hundredfold, and giving fragments that differ only in H their own sizes, in place of one, moved some onsets by over 200 K, in several functionals alike. Growth counts as the film's where it's near its composition, the precursor doesn't go on depositing with its residues, and no one foreign solid stays favoured, with over one atom a nm² of its foreign elements on the face, through all the doses (in unlimited growth, the precursor's) of the last cycle, or of most of the last ones where they swing. One usually is after some dose, so a real film may be impure. Growth doesn't count as self-limited where a longer dose of the precursor, or of a co-reactant with Al or Zn, was found to raise the deposit steeply, to several layers. All four functionals put every checked deposition from a halide, a carbonyl or RuO4 too far uphill, by about half of its enthalpy's mean size, so a lack of growth, or etching, may be false even where they agree. This model missed our pass mark against published processes (70% of each outcome right, and temperatures within 50 K, better than guessing their median and 75% in order). So did an earlier version, whose cases guided its changes. It ran at its own doses, on flat faces, and is fitted to no case, but wasn't built blind to any. Growth counted, self-limited or not, at any temperature that the paper tried, unless one foreign solid stayed favoured. The figures are rev-vdW-DF2's. Its new cases are too few for a pass. Of 6 processes that grew the metal, it grew it in 3, but all of those are just old cases with one more dose. In 6 that grew an oxide or a nitride, it grew no metal, but nothing else either. For 7 precursors, its temperatures of decomposition were a mean 219 K from the published ones (42% of the absolute temperature; +162 K with its sign), or 120 K (23%; +40 K) if their carbon can become graphite, against 85 K for guessing their median. Many of the published ones are only upper bounds, and one is disputed. On the old cases, which are no test of the changes, it grew the metal in 19 of the 24 that did (RPBE in 4, and rev-vdW-DF2 in 2 if every adsorbate crowds every other), and wrongly in 3 of the 11 that didn't. It was off by 78 K (16%; +58 K) in 18 lowest reported temperatures of growth, against 47 K for guessing, and by 267 K (50%; +255 K) in 8 of decomposition, or 126 K (24%; +37 K) with graphite, against 86 K. Temperatures outside 50 to 650 °C count as those ends, and without graphite 9 of the 15 precursors didn't decompose below 650 °C. Most of the processes that grew the metal burn the ligands of Ru, Rh or Ir, and none confirms the model's growth from a chloride, or of a silicide or an aluminide. The model also missed our pass mark on published processes for Co, Cu, Ni, Pt, W and four nitrides, with no silicide or aluminide among them. They were listed beforehand, but the model was then changed after runs on closely related cycles, and a few weren't calculated. In rev-vdW-DF2 it grew the metal in 13 of 15 that did (7 if every adsorbate crowds every other, and 4 in RPBE), though two of those were only a Cu precursor's own decomposition. The count stayed at 13 until more of nitrogen's steps were added, which made it 14, but that came after these results had been seen, so the gain is no test. It grew the metal in just 2 of 12 more that had been set aside as poorer tests. It grew a conducting nitride in 2 of 10 that did, and only from 450 °C. Of 28 that gave an oxide, another nitride or nothing, it wrongly grew the conductor in 11 (4 with that crowding), and nothing in 14. With O₂ or O₃ as the only co-reactant, all 12 processes of Co, Cu, Ni and W really gave oxides, but it gave the metal in 7. It was off by a mean 122 K (23% of the absolute temperature; +89 K with its sign) in 11 lowest reported temperatures of growth, most of all on the nitrides, against 79 K for guessing their median. In 11 temperatures of decomposition, many only bounds and none on Cu or Ni, it was off by 264 K (51%; +264 K), or 135 K (26%; +84 K) with graphite, against 66 K. Those figures count as 650 °C the 2 that didn't grow below that, and the 7 that didn't decompose (1 with graphite)."], "members": [{"member": "C49-TiSi₂(021)", "note": "No temperature can be given in RPBE. Any metal from the precursor by itself grows at this compound face's rates, though it would soon cover the face, so such growth may be false. The precursor's carbon has no sink in the model's main runs, so any that stays shuts the face, and limits the growth by assumption. A lack of deposition by the precursor alone, or a window's upper end, is therefore no sign that it's stable. In the other limit, if its carbon can also become graphite with no barrier, which may be too easy, the precursor alone first goes on depositing at 400 °C in rev-vdW-DF2. Only bare C atoms and chains become graphite, so any other fragments can jam the face, and delay that by over 100 K.", "rev-vdW-DF2": 673.0, "r²SCAN+rVV10": 698.0, "optB88-vdW": 648.0}, {"member": "C54-TiSi₂(111)", "note": "No temperature can be given in RPBE. The precursor's carbon has no sink in the model's main runs, so any that stays shuts the face, and limits the growth by assumption. A lack of deposition by the precursor alone, or a window's upper end, is therefore no sign that it's stable. In the other limit, if its carbon can also become graphite with no barrier, which may be too easy, the precursor alone first goes on depositing at 425 °C in rev-vdW-DF2. Only bare C atoms and chains become graphite, so any other fragments can jam the face, and delay that by over 100 K. Near or below the simulated amounts of C*, DFT's layers rebuild the face or react, so their saturation is unsure, and a real face may go on reacting.", "rev-vdW-DF2": 698.0, "r²SCAN+rVV10": 748.0, "optB88-vdW": 723.0}, {"member": "C54-TiSi₂(131)", "note": "No temperature can be given in RPBE. With shared crowding, 623 K. The precursor's carbon has no sink in the model's main runs, so any that stays shuts the face, and limits the growth by assumption. A lack of deposition by the precursor alone, or a window's upper end, is therefore no sign that it's stable. In the other limit, if its carbon can also become graphite with no barrier, which may be too easy, the precursor alone first goes on depositing at 325 °C in rev-vdW-DF2. Only bare C atoms and chains become graphite, so any other fragments can jam the face, and delay that by over 100 K.", "rev-vdW-DF2": 598.0, "r²SCAN+rVV10": 623.0, "optB88-vdW": 598.0}, {"member": "TiSi(210)", "note": "No temperature can be given in RPBE. The precursor's carbon has no sink in the model's main runs, so any that stays shuts the face, and limits the growth by assumption. A lack of deposition by the precursor alone, or a window's upper end, is therefore no sign that it's stable. In the other limit, if its carbon can also become graphite with no barrier, which may be too easy, the precursor alone first goes on depositing at 425 °C in rev-vdW-DF2. Only bare C atoms and chains become graphite, so any other fragments can jam the face, and delay that by over 100 K.", "rev-vdW-DF2": 698.0, "r²SCAN+rVV10": 698.0, "optB88-vdW": 648.0}, {"member": "Ti₅Si₃(0001)", "note": "No temperature can be given in rev-vdW-DF2, r²SCAN+rVV10 and optB88-vdW. With shared crowding, 523 K. Any metal from the precursor by itself grows at this compound face's rates, though it would soon cover the face, so such growth may be false. The precursor's carbon has no sink in the model's main runs, so any that stays shuts the face, and limits the growth by assumption. A lack of deposition by the precursor alone, or a window's upper end, is therefore no sign that it's stable. In the other limit, if its carbon can also become graphite with no barrier, which may be too easy, the precursor alone still stops up to 650 °C in rev-vdW-DF2. Other residues, or fragments that don't reach bare C, can still shut the face, so that is no sign of stability either.", "RPBE": 398.0}], "agreement": {"margin": 25.0, "all methods but RPBE": {"on_each_member's_sign": {"agree": 4, "disagree": 0}, "on_each_pair's_order": {"agree": 3, "disagree": 0, "too_close_to_tell": 3}}, "all methods": {"on_each_member's_sign": {"agree": 4, "disagree": 0}, "on_each_pair's_order": {"agree": 3, "disagree": 0, "too_close_to_tell": 3}}, "r²SCAN+rVV10 against rev-vdW-DF2": {"on_each_member's_sign": {"agree": 4, "disagree": 0}, "on_each_pair's_order": {"agree": 3, "disagree": 0, "too_close_to_tell": 3}, "mean_difference": 25.0, "mean_absolute_difference_as_percent_of_the_mean_size": 3.7, "mean_absolute_difference_in_changes_between_members_as_percent_of_their_mean_size": 46.2}, "optB88-vdW against rev-vdW-DF2": {"on_each_member's_sign": {"agree": 4, "disagree": 0}, "on_each_pair's_order": {"agree": 3, "disagree": 0, "too_close_to_tell": 3}, "mean_difference": -12.5, "mean_absolute_difference_as_percent_of_the_mean_size": 3.7, "mean_absolute_difference_in_changes_between_members_as_percent_of_their_mean_size": 76.9}}}, {"quantity": "the width of the film's window of self-limited growth up to 400 °C, in K (25 for each temperature in it)", "methods_and_checks": ["Our own mean-field simulations of thermal ALD on one face of the film, every 25 °C from 50 to 650 °C, with rate constants from plane-wave DFT: rev-vdW-DF2's structures and vibrations, and each functional's single points. Doses are 10 Pa of the precursor for 2 s and 100 Pa of each co-reactant for 10 s. optB88-vdW is close kin to rev-vdW-DF2, and RPBE has no dispersion, which can give a molecule a false barrier to landing. The model has only the film's own surface and buries free carbon only where a quantity says so, so it can miss the decomposition that ends a real window. It assumes that by-products never return, so that an uphill cycle can run, that a dose of Si or B limits itself, and that just one layer of a compound film can react in a cycle, and mixes freely. It also assumes that H and a co-reactant's own species don't crowd the precursor's, though in DFT's layers they do. Many windows rest on that, so a note gives rev-vdW-DF2's value with shared crowding where it differs. Each cycle has its own list of steps, whose choice can change a carbon-bearing precursor's growth hundreds of times, and decide whether there is any. A full layer can jam, since a step's products need their whole size in it, which can give a false lack of growth. Growth can be very sensitive to those sizes: making one residue 7% smaller cut one cycle's a hundredfold, and giving fragments that differ only in H their own sizes, in place of one, moved some onsets by over 200 K, in several functionals alike. Growth counts as the film's where it's near its composition, the precursor doesn't go on depositing with its residues, and no one foreign solid stays favoured, with over one atom a nm² of its foreign elements on the face, through all the doses (in unlimited growth, the precursor's) of the last cycle, or of most of the last ones where they swing. One usually is after some dose, so a real film may be impure. Growth doesn't count as self-limited where a longer dose of the precursor, or of a co-reactant with Al or Zn, was found to raise the deposit steeply, to several layers. All four functionals put every checked deposition from a halide, a carbonyl or RuO4 too far uphill, by about half of its enthalpy's mean size, so a lack of growth, or etching, may be false even where they agree. This model missed our pass mark against published processes (70% of each outcome right, and temperatures within 50 K, better than guessing their median and 75% in order). So did an earlier version, whose cases guided its changes. It ran at its own doses, on flat faces, and is fitted to no case, but wasn't built blind to any. Growth counted, self-limited or not, at any temperature that the paper tried, unless one foreign solid stayed favoured. The figures are rev-vdW-DF2's. Its new cases are too few for a pass. Of 6 processes that grew the metal, it grew it in 3, but all of those are just old cases with one more dose. In 6 that grew an oxide or a nitride, it grew no metal, but nothing else either. For 7 precursors, its temperatures of decomposition were a mean 219 K from the published ones (42% of the absolute temperature; +162 K with its sign), or 120 K (23%; +40 K) if their carbon can become graphite, against 85 K for guessing their median. Many of the published ones are only upper bounds, and one is disputed. On the old cases, which are no test of the changes, it grew the metal in 19 of the 24 that did (RPBE in 4, and rev-vdW-DF2 in 2 if every adsorbate crowds every other), and wrongly in 3 of the 11 that didn't. It was off by 78 K (16%; +58 K) in 18 lowest reported temperatures of growth, against 47 K for guessing, and by 267 K (50%; +255 K) in 8 of decomposition, or 126 K (24%; +37 K) with graphite, against 86 K. Temperatures outside 50 to 650 °C count as those ends, and without graphite 9 of the 15 precursors didn't decompose below 650 °C. Most of the processes that grew the metal burn the ligands of Ru, Rh or Ir, and none confirms the model's growth from a chloride, or of a silicide or an aluminide. The model also missed our pass mark on published processes for Co, Cu, Ni, Pt, W and four nitrides, with no silicide or aluminide among them. They were listed beforehand, but the model was then changed after runs on closely related cycles, and a few weren't calculated. In rev-vdW-DF2 it grew the metal in 13 of 15 that did (7 if every adsorbate crowds every other, and 4 in RPBE), though two of those were only a Cu precursor's own decomposition. The count stayed at 13 until more of nitrogen's steps were added, which made it 14, but that came after these results had been seen, so the gain is no test. It grew the metal in just 2 of 12 more that had been set aside as poorer tests. It grew a conducting nitride in 2 of 10 that did, and only from 450 °C. Of 28 that gave an oxide, another nitride or nothing, it wrongly grew the conductor in 11 (4 with that crowding), and nothing in 14. With O₂ or O₃ as the only co-reactant, all 12 processes of Co, Cu, Ni and W really gave oxides, but it gave the metal in 7. It was off by a mean 122 K (23% of the absolute temperature; +89 K with its sign) in 11 lowest reported temperatures of growth, most of all on the nitrides, against 79 K for guessing their median. In 11 temperatures of decomposition, many only bounds and none on Cu or Ni, it was off by 264 K (51%; +264 K), or 135 K (26%; +84 K) with graphite, against 66 K. Those figures count as 650 °C the 2 that didn't grow below that, and the 7 that didn't decompose (1 with graphite)."], "members": [{"member": "C49-TiSi₂(021)", "note": "Any metal from the precursor by itself grows at this compound face's rates, though it would soon cover the face, so such growth may be false. The precursor's carbon has no sink in the model's main runs, so any that stays shuts the face, and limits the growth by assumption. A lack of deposition by the precursor alone, or a window's upper end, is therefore no sign that it's stable. In the other limit, if its carbon can also become graphite with no barrier, which may be too easy, the precursor alone first goes on depositing at 400 °C in rev-vdW-DF2. Only bare C atoms and chains become graphite, so any other fragments can jam the face, and delay that by over 100 K. ", "rev-vdW-DF2": 0.0, "r²SCAN+rVV10": 0.0, "optB88-vdW": 0.0, "RPBE": 0.0}, {"member": "C54-TiSi₂(111)", "note": "The precursor's carbon has no sink in the model's main runs, so any that stays shuts the face, and limits the growth by assumption. A lack of deposition by the precursor alone, or a window's upper end, is therefore no sign that it's stable. In the other limit, if its carbon can also become graphite with no barrier, which may be too easy, the precursor alone first goes on depositing at 425 °C in rev-vdW-DF2. Only bare C atoms and chains become graphite, so any other fragments can jam the face, and delay that by over 100 K. Near or below the simulated amounts of C* and Si*, DFT's layers rebuild the face or react, so their saturation is unsure, and a real face may go on reacting.", "rev-vdW-DF2": 0.0, "r²SCAN+rVV10": 0.0, "optB88-vdW": 0.0, "RPBE": 0.0}, {"member": "C54-TiSi₂(131)", "note": "With shared crowding, 0 K. The precursor's own deposition leaves 0 K of rev-vdW-DF2's window if its carbon can also become graphite with no barrier. At 375 °C rev-vdW-DF2 favours solid C after Ti(C6H6)2, by 0.79 eV an atom; and SiC after SiH4, by 0.93 eV an atom. The model keeps such atoms on top, for another dose to remove, so a real film may be less pure, or that solid. The precursor's carbon has no sink in the model's main runs, so any that stays shuts the face, and limits the growth by assumption. A lack of deposition by the precursor alone, or a window's upper end, is therefore no sign that it's stable. In the other limit, if its carbon can also become graphite with no barrier, which may be too easy, the precursor alone first goes on depositing at 325 °C in rev-vdW-DF2. Only bare C atoms and chains become graphite, so any other fragments can jam the face, and delay that by over 100 K. Near or below the simulated amounts of Si*, DFT's layers rebuild the face or react, so their saturation is unsure, and a real face may go on reacting.", "rev-vdW-DF2": 75.0, "r²SCAN+rVV10": 75.0, "optB88-vdW": 50.0, "RPBE": 0.0}, {"member": "TiSi(210)", "note": "The precursor's carbon has no sink in the model's main runs, so any that stays shuts the face, and limits the growth by assumption. A lack of deposition by the precursor alone, or a window's upper end, is therefore no sign that it's stable. In the other limit, if its carbon can also become graphite with no barrier, which may be too easy, the precursor alone first goes on depositing at 425 °C in rev-vdW-DF2. Only bare C atoms and chains become graphite, so any other fragments can jam the face, and delay that by over 100 K.", "rev-vdW-DF2": 0.0, "r²SCAN+rVV10": 0.0, "optB88-vdW": 0.0, "RPBE": 0.0}, {"member": "Ti₅Si₃(0001)", "note": "Any metal from the precursor by itself grows at this compound face's rates, though it would soon cover the face, so such growth may be false. The precursor's carbon has no sink in the model's main runs, so any that stays shuts the face, and limits the growth by assumption. A lack of deposition by the precursor alone, or a window's upper end, is therefore no sign that it's stable. In the other limit, if its carbon can also become graphite with no barrier, which may be too easy, the precursor alone still stops up to 650 °C in rev-vdW-DF2. Other residues, or fragments that don't reach bare C, can still shut the face, so that is no sign of stability either. Growth counts as self-limited at 200 °C in RPBE, though it's unlimited at a lower temperature. Only thresholds tell the two apart, so it may still rise in step with the dose.", "rev-vdW-DF2": 0.0, "r²SCAN+rVV10": 0.0, "optB88-vdW": 0.0, "RPBE": 0.0}], "agreement": {"margin": 25.0, "all methods but RPBE": {"on_each_member's_sign": {"agree": 1, "disagree": 0, "too_close_to_tell": 4}, "on_each_pair's_order": {"agree": 4, "disagree": 0, "too_close_to_tell": 6}}, "all methods": {"on_each_member's_sign": {"agree": 0, "disagree": 0, "too_close_to_tell": 5}, "on_each_pair's_order": {"agree": 0, "disagree": 0, "too_close_to_tell": 10}}, "r²SCAN+rVV10 against rev-vdW-DF2": {"on_each_member's_sign": {"agree": 1, "disagree": 0, "too_close_to_tell": 4}, "on_each_pair's_order": {"agree": 4, "disagree": 0, "too_close_to_tell": 6}, "mean_difference": 0.0, "mean_absolute_difference_as_percent_of_the_mean_size": null, "mean_absolute_difference_in_changes_between_members_as_percent_of_their_mean_size": 0.0}, "optB88-vdW against rev-vdW-DF2": {"on_each_member's_sign": {"agree": 1, "disagree": 0, "too_close_to_tell": 4}, "on_each_pair's_order": {"agree": 4, "disagree": 0, "too_close_to_tell": 6}, "mean_difference": -5.0, "mean_absolute_difference_as_percent_of_the_mean_size": null, "mean_absolute_difference_in_changes_between_members_as_percent_of_their_mean_size": 33.3}, "RPBE against rev-vdW-DF2": {"on_each_member's_sign": {"agree": 0, "disagree": 0, "too_close_to_tell": 5}, "on_each_pair's_order": {"agree": 0, "disagree": 0, "too_close_to_tell": 10}, "mean_difference": -15.0, "mean_absolute_difference_as_percent_of_the_mean_size": null, "mean_absolute_difference_in_changes_between_members_as_percent_of_their_mean_size": 100.0}}}]}